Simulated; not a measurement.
{"title": "Diffusion of Cl through TiC, as an interstitial", "series": ["Cl in conducting carbides, between the sites", "Light impurities in TiC, between the sites"], "method": "Plane-wave PAW DFT in VASP 6.6.1, in a neutral periodic cell of the ideal crystal, of fixed size, with no spin–orbit coupling. The supercells have no spin, though PBEsol tested the guest's main structures for a moment. The learned potentials PET-OMat-S 1.0 and PET-MAD-S 1.6 proposed structures and shaped the optimiser's steps, and give none of the values. r²SCAN relaxed them with quicker settings: a coarse 2×2×2 k-mesh, a smearing of 0.2 eV, a cutoff of 400 eV, and softer PAW datasets, some with fewer semicore shells. Those also gave the guest's force constants, by central differences with the host held still. Its final energies are single points at 500 eV, with the recommended or harder datasets, on a 5×5×5 mesh in the coarse mesh's density (Harris's energy), extrapolated from a smearing of 0.1 eV to none. For those each structure was given any symmetry that it had within 0.1 Å, and stretched to those datasets' lattice, which was relaxed at 800 eV. r²SCAN+rVV10, PBEsol and RPBE gave single points at those structures on the coarse mesh, stretched to each one's own lattice (for r²SCAN+rVV10 only to first order, by the pressure), and take r²SCAN's correction for the mesh and its force constants. Each relaxed its own gases and elements.", "search": "Between them the potentials found 84 forms and tried 244 paths. r²SCAN's runs on those that could matter numbered 85 for single points, 4 for relaxations and 5 for searches for saddles. Each new saddle that converged was followed down to its ends. Twenty random cases were searched again, harder and from another seed but with the same potentials. They gave no path that was over 0.02 eV (1%) lower. The guest may push out a host atom that stays near, but the crystal has no other defect. In a real film, grain boundaries are often much faster than the lattice.", "definitions": "A migration barrier is the highest saddle of the lowest path found on which the guest can travel without end in those directions, over its lowest form. Directions are on the conventional cell's three axes. The diffusivity is a lone interstitial's, from harmonic transition-state theory for each hop found, summed over the crystal's network of them. It counts only the guest's own vibrations, and leaves out the host's, tunnelling, recrossing, expansion, melting and changes of phase. The theory fails where a barrier is under a few kT, and an error of 0.1 eV is 0.75 decades at 400 °C. The activation energy and D₀ are those of the tangent to ln D against 1/kT. The permeability is the interstitials' steady flux times a film's thickness, with 1 bar of each named gas on one side and no guest on the other. It assumes a dilute solution, surfaces in equilibrium with the gases, and that no compound of the guest forms, so under a reactive gas it's only a coefficient, to be scaled down to the guest's real activity. A relaxation volume is the defect's swelling of the crystal at a fixed shape: the rise in the cell's pressure times its volume, over the bulk modulus for an even scaling of the perfect crystal. A free crystal's can differ much where the crystal is anisotropic or its atoms shift under pressure, and a small one even in sign. The strain energy is roughly what the even swelling would release, and hasn't been taken off.", "known_errors": "We found no sound measurement for this sort of guest and host, so these values are unchecked. In tests, a still finer mesh moved barriers by up to 0.04 eV (3%) in eight cases, harder datasets at 600 eV by up to 0.01 eV (1%) in six, and a self-consistent density by as much in five. The fine mesh's own correction can be 0.2 eV (about 10%), so the path that the coarse one chose may not be quite the lowest. The cell's size wasn't tested. Relaxation volumes come from the coarse mesh, and were up to 12% off for five interstitials, and probably about 20% for copper's vacancy, though one doubtful test gave 50%. A hop that seemed to lie well under the highest had only one single point, which can miss its top.", "doubts": ["Some of these results are doubtful; see the notes after them."], "host": {"name": "TiC", "structure": "rock salt", "space_group": "Fm-3m (225)", "r²SCAN lattice constants, Å": [4.333, 4.333, 4.333], "r²SCAN bulk modulus, under a uniform stretch with no relaxation, GPa": 262, "supercell": "128 sites, about 12 Å or more from their images", "formation energy, eV per atom": {"r²SCAN": -1.03, "r²SCAN+rVV10": -1.05, "PBEsol": -0.92, "RPBE": -0.87}, "r²SCAN mean Bader charges, e": {"Ti": 1.76, "C": -1.76}}, "traps": "In r²SCAN, the C vacancy binds this guest by 4.18 eV. In r²SCAN, the Ti vacancy binds this guest by 4.23 eV. That vacancy isn't a plain one: when alone a host atom leaves its site, and with the guest a host atom leaves its site. With vacancies in equilibrium, r²SCAN has at most about 10^-23 of the guests as interstitials at 400 °C. So a measured diffusivity would be that much lower, unless the guest moves faster with vacancies, which wasn't calculated. Such traps lower the effective diffusivity, but not the steady permeation by interstitials.", "values": {"migration barrier in all three dimensions, eV": {"static": {"r²SCAN": 5.98, "r²SCAN+rVV10": 6.18, "PBEsol": 5.61, "RPBE": 5.12}, "with zero-point energies": {"r²SCAN": 5.96, "r²SCAN+rVV10": 6.16, "PBEsol": 5.59, "RPBE": 5.11}}, "agreement": "r²SCAN, r²SCAN+rVV10, PBEsol and RPBE put the lowest static barrier from 5.12 to 6.18 eV, a spread of 18% of r²SCAN's value.", "diffusivity": {"log₁₀ D, with D in m²/s": {"100 °C": {"r²SCAN": -87.1, "r²SCAN+rVV10": -89.7, "PBEsol": -81.9, "RPBE": -75.5}, "400 °C": {"r²SCAN": -51.2, "r²SCAN+rVV10": -52.6, "PBEsol": -48.2, "RPBE": -44.7}, "800 °C": {"r²SCAN": -34.5, "r²SCAN+rVV10": -35.4, "PBEsol": -32.5, "RPBE": -30.5}}, "activation energy at 400 °C, eV": {"r²SCAN": 5.97, "r²SCAN+rVV10": 6.16, "PBEsol": 5.6, "RPBE": 5.11}, "log₁₀ D₀ at 400 °C, with D₀ in m²/s": {"r²SCAN": -6.5, "r²SCAN+rVV10": -6.5, "PBEsol": -6.2, "RPBE": -6.5}}, "log₁₀ of the permeability, in atoms m⁻¹ s⁻¹": {"under Cl₂": {"100 °C": {"r²SCAN": -112.2, "r²SCAN+rVV10": -113.5, "PBEsol": -102.2, "RPBE": -103.3}, "400 °C": {"r²SCAN": -53.8, "r²SCAN+rVV10": -54.5, "PBEsol": -48.2, "RPBE": -48.8}, "800 °C": {"r²SCAN": -26.6, "r²SCAN+rVV10": -27.1, "PBEsol": -23.1, "RPBE": -23.5}}, "under HCl and H₂": {"100 °C": {"r²SCAN": -125.5, "r²SCAN+rVV10": -126.7, "PBEsol": -115.0, "RPBE": -115.7}, "400 °C": {"r²SCAN": -61.3, "r²SCAN+rVV10": -62.0, "PBEsol": -55.5, "RPBE": -55.9}, "800 °C": {"r²SCAN": -31.5, "r²SCAN+rVV10": -31.9, "PBEsol": -27.8, "RPBE": -28.1}}}}, "the lowest form, in r²SCAN": {"form": "The guest is on a site of C, 0.04 Å from its centre. An atom of C (3.5 Å from the guest) lies off the sites, or shares one.", "guest's nearest atoms' distances, Å": {"Ti": [2.36, 2.36, 2.37, 2.37, 2.38, 2.39], "C": [3.03, 3.03, 3.05, 3.05]}, "guest's Bader charge, e": -0.87, "guest's Bader volume, Å³": 15.3, "quanta of the guest's vibrations, meV": [42, 45, 46], "relaxation volume, Å³": 16.9, "strain energy of the fixed cell, eV": 0.18, "atoms around the guest (x y z from it, Å)": "Ti -0.08 0.02 -2.36; Ti -0.08 2.36 -0.02; Ti -0.04 -2.37 0.00; Ti -0.04 0.00 2.37; Ti -2.38 -0.01 0.01; Ti 2.38 -0.15 0.15; C 2.21 0.18 -2.06; C 2.21 2.06 -0.18; C -0.02 -2.16 -2.16; C -0.02 2.16 2.16; C 2.14 -2.21 0.03; C 2.14 -0.03 2.21; C -0.04 -2.17 2.17; C -2.20 -0.01 -2.16; C -2.20 2.16 0.01; C -2.20 -2.18 0.01; C -2.20 -0.01 2.18; C -0.13 2.19 -2.19; C 2.95 1.31 -1.31"}, "the highest saddle for travel in all three dimensions, in r²SCAN": {"on a hop in which": "the guest moves 3.04 Å, an atom of C moves 1.14 Å and an atom of C moves 1.03 Å", "form": "The guest lies 1.51 Å from the nearest site, which is one of C. Sites with no atom of their own within 0.7 Å: C (1.5 Å from the guest), C (1.6 Å from the guest). An atom of C (3.3 Å from the guest) lies off the sites, or shares one. An atom of C (3.4 Å from the guest) lies off the sites, or shares one.", "guest's nearest atoms' distances, Å": {"Ti": [2.08, 2.08, 2.58, 2.6], "C": [2.59, 2.6]}, "guest's Bader charge, e": -0.82, "guest's Bader volume, Å³": 17.0, "quanta of the guest's vibrations across the path, meV": [26, 78], "relaxation volume, Å³": 29.4, "strain energy of the fixed cell, eV": 0.54, "atoms around the guest (x y z from it, Å)": "Ti 1.48 0.26 -1.44; Ti -1.45 0.22 1.48; Ti -1.05 -2.11 -1.04; C -1.13 -2.02 1.17; Ti 1.11 -2.08 1.09; C 1.17 -2.02 -1.13; C -1.15 2.38 1.09; C 1.12 2.40 -1.16; Ti 0.88 2.61 0.88; Ti -1.03 2.52 -1.17; C 2.06 1.58 2.06; C -2.43 1.15 -2.01"}, "path": {"about": "These hops can be repeated without end, with any steps between forms that differ by under 0.35 Å, which are taken to have no barrier and aren't listed. Energies here are r²SCAN's with the quicker settings, which can be 0.1 eV or more off, over form A, which is the lowest. A form with no energy wasn't fully relaxed in DFT, and its shape may be a learned potential's.", "forms": {"A": {"energy, eV": 0.0, "form": "The guest is on a site of C, 0.04 Å from its centre. An atom of C (3.5 Å from the guest) lies off the sites, or shares one.", "guest's nearest atoms' distances, Å": {"Ti": [2.36, 2.36, 2.37, 2.37, 2.38, 2.39], "C": [3.03, 3.03, 3.05, 3.05]}}, "B": {"energy, eV": 0.04, "form": "The guest is on a site of C, 0.05 Å from its centre. An atom of C (2.9 Å from the guest) lies off the sites, or shares one.", "guest's nearest atoms' distances, Å": {"Ti": [2.37, 2.37, 2.38, 2.38, 2.39, 2.4], "C": [2.88, 2.92, 2.92, 3.06, 3.06]}}, "C": {"energy, eV": null, "form": "The guest is on a site of C, 0.02 Å from its centre. Site with no atom of its own within 0.7 Å: C (3.1 Å from the guest). An atom of C (2.6 Å from the guest) lies off the sites, or shares one. An atom of C (3.5 Å from the guest) lies off the sites, or shares one.", "guest's nearest atoms' distances, Å": {"Ti": [2.37, 2.37, 2.37, 2.39, 2.42, 2.43], "C": [2.65, 3.06, 3.06, 3.07, 3.07, 3.07, 3.07, 3.07, 3.07, 3.08, 3.08]}}, "D": {"energy, eV": 0.27, "form": "The guest is on a site of C, 0.15 Å from its centre. An atom of C (2.5 Å from the guest) lies off the sites, or shares one.", "guest's nearest atoms' distances, Å": {"Ti": [2.31, 2.31, 2.31, 2.45, 2.45, 2.45], "C": [2.46, 2.97, 2.97, 2.97]}}, "E": {"energy, eV": null, "form": "The guest is on a site of C, 0.03 Å from its centre. Site with no atom of its own within 0.7 Å: C (3.1 Å from the guest). An atom of C (3.0 Å from the guest) lies off the sites, or shares one. An atom of C (4.7 Å from the guest) lies off the sites, or shares one.", "guest's nearest atoms' distances, Å": {"Ti": [2.35, 2.36, 2.39, 2.39, 2.4, 2.4], "C": [2.93, 2.96, 2.96, 3.01, 3.04]}}, "F": {"energy, eV": null, "form": "The guest is on a site of C, 0.05 Å from its centre. Site with no atom of its own within 0.7 Å: C (3.0 Å from the guest). An atom of C (2.8 Å from the guest) lies off the sites, or shares one. An atom of C (4.8 Å from the guest) lies off the sites, or shares one.", "guest's nearest atoms' distances, Å": {"Ti": [2.36, 2.36, 2.38, 2.39, 2.39, 2.4], "C": [2.83, 2.94, 2.94, 3.06, 3.06]}}}, "hops": [{"from": "A", "to": "B", "top, eV": null, "note": "No saddle was shown to join these forms. The path is a learned potential's or a straight one, which DFT checked only by single points."}, {"from": "B", "to": "C", "top, eV": null, "note": "No saddle was shown to join these forms. The path is a learned potential's or a straight one, which DFT checked only by single points."}, {"from": "C", "to": "B", "top, eV": null, "note": "No saddle was shown to join these forms. The path is a learned potential's or a straight one, which DFT checked only by single points."}, {"from": "B", "to": "D", "top, eV": null, "note": "No saddle was shown to join these forms. The path is a learned potential's or a straight one, which DFT checked only by single points."}, {"from": "D", "to": "E", "top, eV": null, "note": "No saddle was shown to join these forms. The path is a learned potential's or a straight one, which DFT checked only by single points."}, {"from": "E", "to": "F", "in which": "the guest moves 3.04 Å, an atom of C moves 1.14 Å and an atom of C moves 1.03 Å", "top, eV": 6.01}, {"from": "F", "to": "B", "top, eV": null, "note": "No saddle was shown to join these forms. The path is a learned potential's or a straight one, which DFT checked only by single points."}, {"from": "B", "to": "A", "top, eV": null, "note": "No saddle was shown to join these forms. The path is a learned potential's or a straight one, which DFT checked only by single points."}]}, "notes_on_the_results": {"doubts": ["In the lowest interstitial at least one of the host's atoms has left its own site, which may take a high barrier. The values assume that such an atom stays near, though it may go off altogether and leave the guest with a vacancy.", "The fixed cell holds 0.54 eV of strain with the highest saddle, and in a larger one its energy would probably be lower by half of that or more.", "So high a barrier has many rival paths, and may be too high."]}, "run_times": ["a perfect crystal, relaxed in r²SCAN in VASP, 4 runs (2 atoms): 58 to 251 s each on 32 vCPUs (AMD EPYC).", "a perfect crystal, relaxed in PBEsol in VASP, 3 runs (2 atoms): 49 to 151 s each on 32 vCPUs (AMD EPYC, Intel Xeon).", "a perfect crystal, relaxed in RPBE in VASP, 3 runs (2 atoms): 35 to 138 s each on 32 vCPUs (AMD EPYC, Intel Xeon).", "a perfect crystal, relaxed in r²SCAN+rVV10 in VASP, 3 runs (2 atoms): 68 to 262 s each on 32 vCPUs (AMD EPYC, Intel Xeon).", "a reference gas, relaxed in r²SCAN in VASP, with its vibrations, 3 runs (2 atoms): 197 to 272 s each on 16 vCPUs (AMD EPYC).", "a reference gas, relaxed in PBEsol in VASP, with its vibrations, 3 runs (2 atoms): 118 to 195 s each on 16 vCPUs (AMD EPYC).", "a reference gas, relaxed in RPBE in VASP, with its vibrations, 3 runs (2 atoms): 90 to 118 s each on 16 vCPUs (AMD EPYC).", "a reference gas, relaxed in r²SCAN+rVV10 in VASP, with its vibrations, 3 runs (2 atoms): 550 to 918 s each on 16 vCPUs (AMD EPYC).", "single points in r²SCAN and r²SCAN+rVV10 in VASP, with Bader charges by critic2, and r²SCAN's levels on the fine mesh, 5 runs (128 to 129 atoms): 2,370 to 11,555 s each on 32 vCPUs (AMD EPYC).", "a PBEsol single point in VASP, on the coarse mesh, 5 runs (128 to 129 atoms): 848 to 1,491 s each on 16 vCPUs (AMD EPYC, Intel Xeon).", "a RPBE single point in VASP, on the coarse mesh, 5 runs (128 to 129 atoms): 945 to 1,383 s each on 16 vCPUs (AMD EPYC, Intel Xeon).", "a search for forms and paths with the learned potential PET-OMat-S 1.0, which only proposes structures (129 atoms): 2,443 s on 8 vCPUs (AMD EPYC).", "a search for forms and paths with the learned potential PET-MAD-S 1.6, which only proposes structures (129 atoms): 7,417 s on 8 vCPUs (AMD EPYC).", "the choice of the next runs, with any further paths from the learned potential PET-OMat-S 1.0, 12 runs: 13 to 804 s each on 4 vCPUs (AMD EPYC, Intel Xeon).", "a r²SCAN single point in VASP, to screen a proposed structure, 85 runs (129 atoms): 471 to 1,795 s each on 16 vCPUs (AMD EPYC, Intel Xeon).", "a r²SCAN relaxation in VASP, with the guest's force constants, 4 runs (129 atoms): 2,128 to 4,290 s each on 32 vCPUs (AMD EPYC, Intel Xeon).", "a r²SCAN search for a saddle in VASP, with the guest's force constants and a descent to its ends, 4 runs (129 atoms): 4,205 to 18,208 s each on 32 vCPUs (AMD EPYC).", "a r²SCAN search for a saddle in VASP, from an elastic band, with the guest's force constants and a descent to its ends (129 atoms): 16,071 s on 32 vCPUs (AMD EPYC).", "PBEsol single points in VASP, with and without spin, 2 runs (129 atoms): 1,628 to 1,976 s each on 16 vCPUs (AMD EPYC)."]}